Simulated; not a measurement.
{"material": "P6₃/mmc InGaO₃(10-12) on Fm-3m YN(100)", "family": "junctions of semiconductors and insulators", "design": {"substrate": "YN", "film": "InGaO3", "fit": 1}, "method": "One abrupt interface between two stoichiometric slabs in vacuum, at 0 K, with the film strained to the substrate. Indices are on the axes of each space group's standard setting. Each crystal was relaxed beforehand in r²SCAN+rVV10 in VASP. The learned potential PET-MAD ranked its faces and endings, and with D3 chose the arrangement, and but for magnetic metals and some other magnets set the film's thinning and inner displacements and each slab's far face, which DFT holds as they are. r²SCAN+rVV10 in our DFT code (PAW, 480 eV, dipole correction) relaxed up to 6 Å on each side of the interface, and the same atoms of each slab alone, for up to three pairs of endings. The values are those of the pair with the highest work of separation less the cost of its two cuts, which is the potential's less what the bare slabs gain in DFT. Band edges are those of the unstrained bulk crystals in HSE06, plus any spin–orbit shift from r²SCAN in VASP, lined up by the atoms' potentials in each slab's middle, and followed to the interface along any field there.", "check_against_measurements": {"summary": "The valence offsets were compared with published measurements on 103 pairs, whatever face was measured, and the conduction offsets on 40, many of them derived from measured gaps. They were 0.91 and 0.93 eV off (root mean square). Half of the valence offsets were within 0.38 eV, but 19 missed by over 1 eV, and the worst by 3.9 eV. Sorted afterwards, those with a face that is said to be made neutral by a partly filled plane, or with a warning of a field, did no better than predicting no change, and those with a gap of over 6 eV were about 1.2 eV off. The work and the dipole are unchecked. About a fifth of the library was added after this comparison: most of its magnets, ordered alloys and semimetals, every crystal of over 24 atoms, and those with Pr, Nd or a noble gas.", "properties": {"valence offset": {"bar": "missed, with a mean error in a change of 0.92 eV, against a bar of 0.35 and 1.76 for predicting no change", "least_change_taken_as_resolved": "0.95 eV"}, "conduction offset": {"bar": "missed, with a mean error in a change of 0.70 eV, against a bar of 0.35 and 1.42 for predicting no change", "least_change_taken_as_resolved": "0.95 eV"}}}, "known_limit": "Our DFT code often warns that a k-mesh, which is shifted off Γ, lacks the crystal's symmetry. For 107 bulk crystals with that warning, the HSE06 gaps were within 0.1 eV of VASP's. Its effect on the slabs is untested.", "warnings": ["Nothing tests how far the two crystals would react in time, or whether this interface could be grown. Other faces, endings or oxygen contents can give very different values."], "caution": "Some of these results are doubtful; see the notes after them.", "substrate": {"formula": "YN", "space_group": "Fm-3m", "lattice_lengths_A": [4.887, 4.887, 4.887], "face": "(100)", "cells_in_the_ending": 1, "outer_planes_before_relaxing": "YN, YN at 2.4 Å", "on_the_relaxed_bare_face": "each element's outermost atom lies at a depth of 0.0 Å for Y and 0.0 Å for N", "hse06_gap_eV": 1.06, "r2scan_rvv10_gap_without_spin_orbit_coupling_eV": 0.55, "spin_orbit_coupling_included": true, "bare_ionisation_energy_eV": 3.98, "bare_electron_affinity_eV": 2.92}, "film": {"formula": "InGaO3", "space_group": "P6_3/mmc", "lattice_lengths_A": [3.322, 3.322, 12.027], "face": "(10-12)", "cells_in_the_ending": 1, "outer_planes_before_relaxing": "O₂, GaO at 0.9 Å, In₂ at 1.3 Å, GaO at 1.7 Å (the cut goes through a plane of O₄, and leaves it partly filled, with O₂)", "on_the_relaxed_bare_face": "each element's outermost atom lies at a depth of 0.0 Å for O, 1.0 Å for In and 1.1 Å for Ga", "note": "The lattice lengths are the unstrained crystal's, and the bare levels the strained film's.", "hse06_gap_eV": 3.3, "r2scan_rvv10_gap_without_spin_orbit_coupling_eV": 2.19, "spin_orbit_coupling_included": true, "bare_ionisation_energy_eV": 8.78, "bare_electron_affinity_eV": 5.48}, "fit": "1 cell of InGaO₃(10-12) on 4 of YN(100), with [1-210] along [011], in 47.8 Å² and 150 atoms; the film is strained by +4.0% and +3.7% in the plane and −3.3% along its normal", "values": {"valence_offset_eV": -2.14, "conduction_offset_eV": 0.09, "work_of_separation_J_per_m2": 1.8, "shortest_distance_across_A": 2.13, "interface_dipole_eV": 2.66, "alignment": "between types I and II, as the two conduction edges are nearly level"}, "standard_errors": {}, "definitions": {"valence_offset_eV": "The film's valence edge less the substrate's.", "conduction_offset_eV": "The film's conduction edge less the substrate's.", "work_of_separation_J_per_m2": "The energy to part the interface into two relaxed slabs, with the film still strained.", "shortest_distance_across_A": "The shortest distance between an atom of the substrate and one of the film.", "interface_dipole_eV": "How far joining raises the film's levels against the substrate's, from where a common vacuum level puts them."}, "search": ["the learned potential PET-MAD, with D3's dispersion, relaxed 32 placings, and has a work of separation of 1.95 J/m² for this one", "YN ends, before relaxing and in one cell of its face, in YN, YN at 2.4 Å", "InGaO₃ ends, before relaxing and in one cell of its face, in O₂, GaO at 0.9 Å, In₂ at 1.3 Å, GaO at 1.7 Å (the cut goes through a plane of O₄, and leaves it partly filled, with O₂)"], "other_endings": [], "bonding": "shortest distance across 2.13 Å (O–Y, the film's atom first); contacts within 1.17 times their covalent radii and 0.7 Å of both atoms' shortest: O–Y 8.4 per nm² at 2.13–2.85 Å, In–N 4.2 per nm² at 2.28–2.47 Å", "structure": {"cell_A": [[3.455, 0.0, 0.0], [0.0, 13.822, 0.0], [0.0, 0.0, 56.0]], "symbols": "Y N Y N Y N Y N Y N Y N Y N Y N Y N Y N Y N Y N Y N Y N Y N Y N Y N Y N Y N Y N Y N Y N Y N Y N Y N Y N Y N Y N Y N Y N Y N Y N Y N Y N Y N Y N Y N Y N Y N Y N O O Ga O In In O Ga O O O O Ga O In In O Ga O O O O Ga O In In O Ga O O O O Ga O In In O Ga O O O O Ga O In In O Ga O O O O Ga O In In O Ga O O O O Ga O In In O Ga O O", "substrate_atoms": 80, "positions_from_the_learned_potential_A": [[1.73, 1.73, 7.57], [3.45, 3.45, 7.6], [0.0, 0.0, 9.95], [1.72, 1.73, 9.93], [1.73, 1.73, 12.4], [3.46, -0.0, 12.4], [3.46, 3.46, 14.84], [1.73, 1.73, 14.84], [1.73, 1.73, 17.29], [-0.0, 3.46, 17.29], [0.0, 0.0, 19.73], [1.73, 1.73, 19.73], [1.73, 1.73, 22.18], [3.46, -0.0, 22.18], [0.0, 0.0, 24.62], [1.73, 1.73, 24.62], [1.77, 1.74, 27.12], [0.01, 3.45, 27.12], [0.07, 13.73, 29.46], [1.91, 1.73, 29.53], [1.73, 5.18, 7.57], [3.45, 6.91, 7.6], [0.0, 3.46, 9.95], [1.72, 5.18, 9.93], [1.73, 5.18, 12.4], [3.46, 3.46, 12.4], [3.46, 6.91, 14.84], [1.73, 5.18, 14.84], [1.73, 5.18, 17.29], [-0.0, 6.91, 17.29], [-0.0, 3.46, 19.73], [1.73, 5.18, 19.73], [1.73, 5.18, 22.18], [3.46, 3.46, 22.18], [-0.0, 3.46, 24.62], [1.73, 5.18, 24.62], [1.71, 5.17, 27.13], [3.42, 6.95, 27.14], [0.03, 3.47, 29.61], [1.62, 5.15, 29.42], [1.73, 8.64, 7.57], [3.45, 10.36, 7.6], [0.0, 6.91, 9.95], [1.72, 8.64, 9.93], [1.73, 8.64, 12.4], [3.46, 6.91, 12.4], [3.46, 10.37, 14.84], [1.73, 8.64, 14.84], [1.73, 8.64, 17.29], [-0.0, 10.37, 17.29], [-0.0, 6.91, 19.73], [1.73, 8.64, 19.73], [1.73, 8.64, 22.18], [3.46, 6.91, 22.18], [-0.0, 6.91, 24.62], [1.73, 8.64, 24.62], [1.7, 8.63, 27.07], [3.44, 10.31, 27.01], [3.37, 6.87, 29.63], [1.63, 8.62, 29.78], [1.73, 12.09, 7.57], [3.45, 13.82, 7.6], [0.0, 10.37, 9.95], [1.72, 12.09, 9.93], [1.73, 12.09, 12.4], [3.46, 10.37, 12.4], [3.46, 13.82, 14.84], [1.73, 12.09, 14.84], [1.73, 12.09, 17.29], [-0.0, 13.82, 17.29], [-0.0, 10.37, 19.73], [1.73, 12.09, 19.73], [1.73, 12.09, 22.18], [3.46, 10.37, 22.18], [-0.0, 10.37, 24.62], [1.73, 12.09, 24.62], [1.74, 12.1, 27.0], [0.03, 0.03, 27.01], [3.42, 10.47, 29.46], [1.75, 12.12, 29.22], [2.53, 2.07, 48.43], [2.99, 6.27, 47.88], [1.26, 6.5, 47.32], [1.18, 11.06, 47.56], [0.82, 2.42, 47.47], [2.92, 9.86, 46.95], [1.23, 8.4, 46.79], [1.17, 12.63, 46.52], [1.13, 0.57, 46.03], [1.26, 5.38, 45.76], [2.89, 12.12, 45.85], [3.05, 3.1, 45.85], [2.98, 4.89, 45.07], [2.95, 9.62, 44.83], [2.9, 1.37, 44.67], [1.22, 8.21, 44.59], [2.96, 6.85, 44.27], [2.93, 11.48, 44.07], [2.93, 13.33, 43.4], [2.94, 4.09, 43.29], [1.21, 11.11, 43.37], [1.2, 1.85, 43.39], [1.21, 3.71, 42.49], [1.21, 8.36, 42.47], [1.21, 0.06, 42.11], [2.94, 6.97, 42.11], [1.21, 5.58, 41.75], [1.22, 10.22, 41.71], [1.21, 12.05, 40.89], [1.21, 2.84, 40.78], [2.94, 9.81, 40.91], [2.94, 0.6, 40.83], [2.94, 2.42, 39.98], [2.94, 7.07, 39.96], [2.94, 12.59, 39.61], [1.21, 5.68, 39.6], [2.94, 4.3, 39.24], [2.94, 8.94, 39.2], [2.94, 10.77, 38.38], [2.93, 1.55, 38.27], [1.22, 8.52, 38.41], [1.21, 13.14, 38.32], [1.21, 1.14, 37.48], [1.21, 5.78, 37.45], [1.21, 11.31, 37.1], [2.94, 4.39, 37.09], [1.21, 3.01, 36.73], [1.22, 7.65, 36.7], [1.24, 9.44, 35.93], [1.06, 0.35, 35.75], [2.97, 7.33, 35.81], [2.93, 11.88, 35.84], [2.77, 13.68, 35.04], [2.97, 4.5, 34.88], [2.98, 9.92, 34.71], [1.14, 3.1, 34.55], [2.81, 1.74, 34.1], [3.07, 6.43, 34.15], [3.07, 8.35, 33.1], [2.45, 12.97, 33.32], [1.35, 6.12, 33.5], [1.26, 10.65, 33.62], [0.67, 12.22, 32.65], [1.2, 3.24, 32.21], [1.39, 9.17, 32.01], [2.29, 1.34, 32.05], [0.61, 0.14, 31.65], [1.48, 5.07, 31.9], [3.2, 5.62, 31.52], [3.39, 10.88, 31.55]], "relaxed_positions_A": [[1.73, 1.73, 7.57], [3.45, 3.45, 7.6], [0.0, 0.0, 9.95], [1.72, 1.73, 9.93], [1.73, 1.73, 12.4], [3.46, 0.0, 12.4], [3.46, 3.46, 14.84], [1.73, 1.73, 14.84], [1.73, 1.73, 17.29], [0.0, 3.46, 17.29], [0.0, 0.0, 19.73], [1.73, 1.73, 19.73], [1.73, 1.73, 22.18], [3.46, 0.0, 22.18], [0.0, 0.0, 24.62], [1.73, 1.73, 24.62], [1.77, 1.73, 27.1], [0.01, 3.45, 27.13], [0.08, 13.72, 29.45], [1.92, 1.72, 29.56], [1.73, 5.18, 7.57], [3.45, 6.91, 7.6], [0.0, 3.46, 9.95], [1.72, 5.18, 9.93], [1.73, 5.18, 12.4], [3.46, 3.46, 12.4], [3.46, 6.91, 14.84], [1.73, 5.18, 14.84], [1.73, 5.18, 17.29], [0.0, 6.91, 17.29], [0.0, 3.46, 19.73], [1.73, 5.18, 19.73], [1.73, 5.18, 22.18], [3.46, 3.46, 22.18], [0.0, 3.46, 24.62], [1.73, 5.18, 24.62], [1.7, 5.17, 27.13], [3.42, 6.94, 27.14], [0.03, 3.47, 29.6], [1.63, 5.14, 29.45], [1.73, 8.64, 7.57], [3.45, 10.36, 7.6], [0.0, 6.91, 9.95], [1.72, 8.64, 9.93], [1.73, 8.64, 12.4], [3.46, 6.91, 12.4], [3.46, 10.37, 14.84], [1.73, 8.64, 14.84], [1.73, 8.64, 17.29], [0.0, 10.37, 17.29], [0.0, 6.91, 19.73], [1.73, 8.64, 19.73], [1.73, 8.64, 22.18], [3.46, 6.91, 22.18], [0.0, 6.91, 24.62], [1.73, 8.64, 24.62], [1.7, 8.64, 27.03], [3.44, 10.3, 27.01], [3.36, 6.89, 29.61], [1.63, 8.62, 29.79], [1.73, 12.09, 7.57], [3.45, 13.82, 7.6], [0.0, 10.37, 9.95], [1.72, 12.09, 9.93], [1.73, 12.09, 12.4], [3.46, 10.37, 12.4], [3.46, 13.82, 14.84], [1.73, 12.09, 14.84], [1.73, 12.09, 17.29], [0.0, 13.82, 17.29], [0.0, 10.37, 19.73], [1.73, 12.09, 19.73], [1.73, 12.09, 22.18], [3.46, 10.37, 22.18], [0.0, 10.37, 24.62], [1.73, 12.09, 24.62], [1.73, 12.1, 26.99], [0.03, 0.03, 27.02], [3.4, 10.47, 29.45], [1.75, 12.11, 29.22], [2.53, 2.07, 48.39], [2.99, 6.27, 47.84], [1.26, 6.5, 47.28], [1.18, 11.06, 47.52], [0.83, 2.41, 47.43], [2.93, 9.86, 46.91], [1.23, 8.4, 46.75], [1.17, 12.62, 46.49], [1.13, 0.57, 45.99], [1.26, 5.37, 45.72], [2.9, 12.12, 45.81], [3.05, 3.1, 45.81], [2.99, 4.89, 45.03], [2.95, 9.62, 44.8], [2.91, 1.37, 44.63], [1.23, 8.21, 44.55], [2.97, 6.85, 44.23], [2.93, 11.47, 44.03], [2.94, 13.32, 43.36], [2.94, 4.09, 43.25], [1.21, 11.11, 43.33], [1.2, 1.84, 43.35], [1.21, 3.71, 42.45], [1.22, 8.35, 42.43], [1.21, 0.06, 42.08], [2.94, 6.96, 42.07], [1.21, 5.58, 41.71], [1.22, 10.22, 41.67], [1.21, 12.05, 40.85], [1.21, 2.84, 40.74], [2.95, 9.8, 40.88], [2.94, 0.6, 40.79], [2.94, 2.42, 39.94], [2.94, 7.07, 39.92], [2.94, 12.59, 39.57], [1.22, 5.68, 39.56], [2.94, 4.29, 39.2], [2.95, 8.93, 39.17], [2.94, 10.76, 38.34], [2.94, 1.55, 38.23], [1.22, 8.52, 38.37], [1.21, 13.14, 38.28], [1.21, 1.13, 37.44], [1.22, 5.78, 37.41], [1.21, 11.3, 37.06], [2.94, 4.39, 37.05], [1.21, 3.01, 36.69], [1.22, 7.65, 36.66], [1.25, 9.44, 35.92], [1.06, 0.35, 35.72], [2.97, 7.33, 35.8], [2.94, 11.9, 35.83], [2.76, 13.7, 34.99], [2.98, 4.5, 34.86], [2.98, 9.93, 34.68], [1.15, 3.14, 34.49], [2.8, 1.74, 34.05], [3.08, 6.47, 34.09], [3.08, 8.35, 33.11], [2.44, 12.94, 33.31], [1.36, 6.12, 33.49], [1.26, 10.65, 33.62], [0.67, 12.22, 32.63], [1.2, 3.29, 32.19], [1.4, 9.17, 31.99], [2.27, 1.37, 31.98], [0.59, 0.13, 31.66], [1.48, 5.11, 31.82], [3.2, 5.71, 31.54], [3.39, 10.86, 31.54]], "largest_force_eV_per_A": 0.031}, "notes_on_the_results": {"warnings": ["InGaO₃'s bare levels, and so the dipole, are those of its partly filled plane, and may be far from a real surface's. So may the line-up, where the crystals hardly bond.", "The joined cell has rearranged, moving an atom of O in InGaO₃ by 1.8 Å, and another search could end elsewhere."]}, "run_times": ["structure search with the learned potential PET-MAD and D3 (150 atoms): 275 s on 16 vCPUs (Intel Xeon).", "r²SCAN+rVV10 potentials and edges of a bulk crystal in our DFT code, 2 runs (2 to 10 atoms): 4 to 6 s each on 16 vCPUs (AMD EPYC).", "HSE06 band edges of a bulk crystal in our DFT code, 2 runs (2 to 10 atoms): 5 to 8 s each on 16 vCPUs (AMD EPYC).", "r²SCAN+rVV10 relaxation of a slab in our DFT code, 3 runs (70 to 150 atoms): 78 to 973 s each on 16 vCPUs (Intel Xeon).", "r²SCAN+rVV10 single point of a slab in our DFT code, 3 runs (70 to 150 atoms): 42 to 151 s each on 16 vCPUs (Intel Xeon)."]}